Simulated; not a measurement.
{"material": "Fm-3m NdS(100) on F-43m ScPtSb(100)", "family": "metals on semiconductors and insulators", "design": {"substrate": "ScPtSb", "film": "NdS", "fit": 1}, "method": "One abrupt interface between two stoichiometric slabs in vacuum, at 0 K, with the film strained to the substrate. Indices are on the axes of each space group's standard setting. Each crystal was relaxed beforehand in r²SCAN+rVV10 in VASP. The learned potential PET-MAD ranked its faces and endings, and with D3 chose the arrangement, and but for magnetic metals and some other magnets set the film's thinning and inner displacements and each slab's far face, which DFT holds as they are. r²SCAN+rVV10 in our DFT code (PAW, 480 eV, dipole correction) relaxed up to 6 Å on each side of the interface, and the same atoms of each slab alone, for up to three pairs of endings. The values are those of the pair with the highest work of separation less the cost of its two cuts, which is the potential's less what the bare slabs gain in DFT. Band edges are those of the unstrained bulk crystals in HSE06, plus any spin–orbit shift from r²SCAN in VASP, lined up by the atoms' potentials in each slab's middle, and followed to the interface along any field there.", "check_against_measurements": {"summary": "The barriers were compared with published measurements on 249 pairs, whatever face was measured and with a pair's two barriers related by its measured gap, and were 0.45 eV off for electrons and 0.53 for holes (root mean square), with the largest misses on wide gaps. Their differences between two substrates under one metal beat predicting none, though for electrons only narrowly without the gaps of over 5 eV, but those between two metals on one substrate didn't: they were 0.44 eV off against 0.38, though 70% of those measured at 0.2 eV or more had the right sign. The works were compared with those of 62 pairs, mostly from liquid drops on ceramics or glass and then raised by 28% (the median by which the solid metals' calculated surface energies exceed their liquids' measured surface tensions), and were 0.76 J/m² too high on average, most of all on nitrides, SiC and diamond, and their differences were worse than predicting none (1.04 against 0.54 J/m²). The dipole is unchecked. Where two metals' barriers were calculated to differ by 0.65 eV or more, the measured difference was typically a third of that, so a ranking of metals is the calculation's, and may not hold in real contacts. The 25 electron barriers that were calculated at 0.6 eV or less, with 1.5 eV or more for holes, were 0.5 eV too low on average. About a fifth of the library was added after this comparison: most of its magnets, ordered alloys and semimetals, every crystal of over 24 atoms, and those with Pr, Nd or a noble gas. Eleven electron barriers with those metals, seven of them Cr's, were then 0.77 eV off, or 0.43 without Cr on BN, which was 2.2 eV too low. Three more were stopped unfinished.", "properties": {"electron barrier": {"bar": "missed, with an error in a change of substrate of 0.63 eV, against a bar of 0.40 and 1.31 for predicting no change", "least_change_taken_as_resolved": "0.65 eV"}, "hole barrier": {"bar": "missed, with an error in a change of substrate of 0.80 eV, against a bar of 0.40 and 1.71 for predicting no change", "least_change_taken_as_resolved": "0.8 eV"}}, "failed": {"a barrier's change between two metals on one substrate": "an error of 0.44 eV, against a bar of 0.40 and 0.38 for predicting no change", "work of separation": "an error in a change of 1.04 J/m², against a bar of 0.45 and 0.54 for predicting no change"}}, "warnings": ["The 4f electrons of Nd are held in the core, as for a trivalent atom, by pslibrary's PAW files with an added f projector that was set by agreement with VASP.", "Nothing tests how far the two crystals would react in time, or whether this interface could be grown. Other faces, endings or oxygen contents can give very different values."], "caution": "Some of these results are doubtful; see the notes after them.", "substrate": {"formula": "ScPtSb", "space_group": "F-43m", "lattice_lengths_A": [6.338, 6.338, 6.338], "face": "(100)", "cells_in_the_ending": 2, "outer_planes_before_relaxing": "Pt, Sc₂Sb₂ at 1.6 Å", "on_the_relaxed_bare_face": "each element's outermost atom lies at a depth of 0.0 Å for Pt, 1.0 Å for Sb and 1.2 Å for Sc", "hse06_gap_eV": 0.78, "r2scan_rvv10_gap_without_spin_orbit_coupling_eV": 0.75, "spin_orbit_coupling_included": true, "bare_ionisation_energy_eV": 3.99, "bare_electron_affinity_eV": 3.22}, "film": {"formula": "NdS", "space_group": "Fm-3m", "lattice_lengths_A": [5.735, 5.735, 5.735], "face": "(100)", "cells_in_the_ending": 1, "outer_planes_before_relaxing": "NdS, NdS at 2.9 Å", "on_the_relaxed_bare_face": "each element's outermost atom lies at a depth of 0.0 Å for S and 0.3 Å for Nd", "note": "The lattice lengths are the unstrained crystal's, and the bare levels the strained film's.", "bare_work_function_eV": 2.28}, "fit": "5 cells of NdS(100) on 4 of ScPtSb(100), with [031] along [01-1], in 80.4 Å² and 134 atoms; the film is strained by −1.1% and −1.1% in the plane and +0.4% along its normal", "values": {"electron_barrier_eV": 0.72, "hole_barrier_eV": 0.06, "work_of_separation_J_per_m2": 1.11, "shortest_distance_across_A": 2.32, "interface_dipole_eV": -1.65}, "standard_errors": {}, "definitions": {"electron_barrier_eV": "The substrate's conduction edge less the Fermi level.", "hole_barrier_eV": "The Fermi level less the substrate's valence edge.", "work_of_separation_J_per_m2": "The energy to part the interface into two relaxed slabs, with the film still strained.", "shortest_distance_across_A": "The shortest distance between an atom of the substrate and one of the film.", "interface_dipole_eV": "How far joining raises the film's levels against the substrate's, from where a common vacuum level puts them."}, "search": ["the learned potential PET-MAD, with D3's dispersion, relaxed 32 placings, and has a work of separation of 1.35 J/m² for this one", "ScPtSb(100) is made neutral by a partly filled outer plane, and ends, before relaxing and in 2 cells of its face, in Pt, Sc₂Sb₂ at 1.6 Å", "NdS ends, before relaxing and in one cell of its face, in NdS, NdS at 2.9 Å", "the potential has no spin, and was given La in place of Nd"], "other_endings": [], "bonding": "shortest distance across 2.32 Å (S–Pt, the film's atom first); contacts within 1.17 times their covalent radii and 0.7 Å of both atoms' shortest: S–Pt 1.2 per nm² at 2.32 Å, Nd–Pt 1.2 per nm² at 2.77 Å, Nd–Sb 2.5 per nm² at 3.42–3.44 Å, Nd–Sc 3.7 per nm² at 3.77–3.97 Å", "structure": {"cell_A": [[0.0, 8.964, 0.0], [-8.964, 0.0, 0.0], [0.0, 0.0, 50.4]], "symbols": "Pt Sc Sb Sc Sb Pt Pt Sc Sb Sc Sb Pt Pt Sc Sb Sc Sb Pt Pt Sc Sb Sc Sb Pt Pt Sc Sb Sc Sb Pt Pt Sc Sb Sc Sb Pt Pt Sc Sb Sc Sb Pt Pt Sc Sb Sc Sb Pt Pt Sc Sb Sc Sb Pt Pt Sc Sb Sc Sb Pt Pt Sc Sb Sc Sb Pt Pt Sc Sb Sc Sb Pt Pt Sc Sb Sc Sb Pt Pt Sc Sb Sc Sb Pt Nd S Nd S Nd S Nd S Nd S Nd S Nd S Nd S Nd S Nd S Nd S Nd S Nd S Nd S Nd S Nd S Nd S Nd S Nd S Nd S Nd S Nd S Nd S Nd S Nd S", "substrate_atoms": 84, "positions_from_the_learned_potential_A": [[-2.24, 4.48, 7.32], [-4.51, 4.48, 8.5], [-6.72, 6.55, 8.31], [-8.93, 4.48, 8.5], [-6.72, 2.42, 8.31], [-8.96, 6.72, 10.02], [-8.96, 2.24, 10.02], [-6.72, 2.25, 11.58], [-0.0, 4.48, 11.6], [-2.24, 2.24, 11.58], [-8.96, 0.0, 11.6], [-2.24, 4.48, 13.16], [-6.72, 4.48, 13.16], [-4.48, 4.48, 14.75], [-2.24, 2.24, 14.75], [0.0, 4.48, 14.75], [-6.72, 2.24, 14.75], [0.0, 6.72, 16.33], [0.0, 2.24, 16.33], [-2.24, 6.72, 17.92], [0.0, 4.48, 17.92], [-2.24, 2.24, 17.92], [0.0, 0.0, 17.92], [-2.24, 4.48, 19.5], [-6.72, 4.48, 19.5], [-4.48, 4.48, 21.09], [-2.24, 2.24, 21.09], [0.0, 4.48, 21.09], [-6.72, 2.24, 21.09], [0.0, 6.72, 22.67], [0.0, 2.24, 22.67], [-2.24, 6.73, 24.28], [-0.01, 4.48, 24.24], [-2.25, 2.27, 24.26], [-8.96, 0.0, 24.21], [-2.26, 4.5, 25.85], [-6.74, 4.45, 25.83], [-8.94, 0.04, 27.27], [-2.27, 2.27, 27.5], [-0.03, 4.4, 27.31], [-6.65, 2.19, 27.47], [-8.92, 2.18, 28.94], [-6.72, 8.96, 7.32], [-0.03, 0.0, 8.5], [-2.24, 2.06, 8.31], [-4.45, 0.0, 8.5], [-2.24, 6.9, 8.31], [-4.48, 2.24, 10.02], [-4.48, 6.72, 10.02], [-2.24, 6.73, 11.58], [-4.48, 0.0, 11.6], [-6.72, 6.72, 11.58], [-4.48, 4.48, 11.6], [-6.72, 0.0, 13.16], [-2.24, 0.0, 13.16], [0.0, 0.0, 14.75], [-6.72, 6.72, 14.75], [-4.48, 0.0, 14.75], [-2.24, 6.72, 14.75], [-4.48, 2.24, 16.33], [-4.48, 6.72, 16.33], [-6.72, 2.24, 17.92], [-4.48, 0.0, 17.92], [-6.72, 6.72, 17.92], [-4.48, 4.48, 17.92], [-6.72, 0.0, 19.5], [-2.24, 0.0, 19.5], [0.0, 0.0, 21.09], [-6.72, 6.72, 21.09], [-4.48, 0.0, 21.09], [-2.24, 6.72, 21.09], [-4.48, 2.24, 22.67], [-4.48, 6.72, 22.67], [-6.72, 2.23, 24.24], [-4.47, 8.96, 24.23], [-6.73, 6.7, 24.27], [-4.49, 4.49, 24.26], [-6.71, 8.95, 25.79], [-2.22, 0.03, 25.79], [-4.51, 4.33, 27.37], [-7.02, 6.65, 27.55], [-4.44, 0.17, 27.28], [-2.09, 6.8, 27.55], [-4.57, 6.77, 28.38], [-2.5, 2.99, 42.81], [-8.77, 2.1, 43.08], [-8.77, 2.09, 39.99], [-2.5, 2.99, 39.97], [-2.5, 2.99, 37.02], [-8.77, 2.09, 37.02], [-8.77, 2.09, 34.12], [-7.87, 4.78, 33.95], [-2.44, 2.97, 30.79], [-8.75, 2.09, 31.31], [-7.88, 4.78, 42.81], [-5.19, 3.89, 43.08], [-5.19, 3.89, 39.99], [-7.88, 4.78, 39.97], [-7.88, 4.78, 37.02], [-5.19, 3.88, 37.02], [-5.18, 3.88, 34.05], [-4.3, 6.58, 34.04], [-7.81, 4.8, 30.88], [-5.15, 3.83, 31.04], [-0.7, 8.37, 42.81], [-6.98, 7.47, 43.08], [-6.98, 7.47, 39.99], [-0.71, 8.37, 39.97], [-0.71, 8.37, 37.02], [-6.98, 7.47, 37.02], [-6.99, 7.48, 34.11], [-6.09, 1.2, 33.95], [-0.74, 8.35, 30.9], [-7.02, 7.52, 31.25], [-6.08, 1.2, 42.81], [-3.39, 0.3, 43.08], [-3.39, 0.3, 39.99], [-6.08, 1.2, 39.97], [-6.08, 1.19, 37.02], [-3.39, 0.3, 37.02], [-3.41, 0.31, 34.07], [-2.5, 2.99, 33.95], [-6.16, 1.2, 30.63], [-3.44, 0.34, 31.12], [-4.29, 6.58, 42.81], [-1.6, 5.68, 43.08], [-1.6, 5.68, 39.99], [-4.29, 6.58, 39.97], [-4.29, 6.57, 37.02], [-1.6, 5.68, 37.02], [-1.59, 5.67, 34.1], [-0.72, 8.37, 33.95], [-4.28, 6.58, 31.05], [-1.56, 5.64, 31.19]], "relaxed_positions_A": [[-2.24, 4.48, 7.32], [-4.51, 4.48, 8.5], [-6.72, 6.55, 8.31], [-8.93, 4.48, 8.5], [-6.72, 2.42, 8.31], [-8.96, 6.72, 10.02], [-8.96, 2.24, 10.02], [-6.72, 2.25, 11.58], [-0.0, 4.48, 11.6], [-2.24, 2.24, 11.58], [-8.96, 0.0, 11.6], [-2.24, 4.48, 13.16], [-6.72, 4.48, 13.16], [-4.48, 4.48, 14.75], [-2.24, 2.24, 14.75], [0.0, 4.48, 14.75], [-6.72, 2.24, 14.75], [0.0, 6.72, 16.33], [0.0, 2.24, 16.33], [-2.24, 6.72, 17.92], [0.0, 4.48, 17.92], [-2.24, 2.24, 17.92], [0.0, 0.0, 17.92], [-2.24, 4.48, 19.5], [-6.72, 4.48, 19.5], [-4.48, 4.48, 21.09], [-2.24, 2.24, 21.09], [0.0, 4.48, 21.09], [-6.72, 2.24, 21.09], [0.0, 6.72, 22.67], [0.0, 2.24, 22.67], [-2.24, 6.73, 24.28], [0.0, 4.48, 24.25], [-2.24, 2.26, 24.27], [-8.95, -0.0, 24.23], [-2.25, 4.46, 25.83], [-6.72, 4.43, 25.82], [-8.94, -0.01, 27.33], [-2.23, 2.27, 27.5], [-0.0, 4.47, 27.37], [-6.68, 2.17, 27.49], [-8.93, 2.21, 28.9], [-6.72, 8.96, 7.32], [-0.03, 0.0, 8.5], [-2.24, 2.06, 8.31], [-4.45, 0.0, 8.5], [-2.24, 6.9, 8.31], [-4.48, 2.24, 10.02], [-4.48, 6.72, 10.02], [-2.24, 6.73, 11.58], [-4.48, 0.0, 11.6], [-6.72, 6.72, 11.58], [-4.48, 4.48, 11.6], [-6.72, 0.0, 13.16], [-2.24, 0.0, 13.16], [0.0, 0.0, 14.75], [-6.72, 6.72, 14.75], [-4.48, 0.0, 14.75], [-2.24, 6.72, 14.75], [-4.48, 2.24, 16.33], [-4.48, 6.72, 16.33], [-6.72, 2.24, 17.92], [-4.48, 0.0, 17.92], [-6.72, 6.72, 17.92], [-4.48, 4.48, 17.92], [-6.72, 0.0, 19.5], [-2.24, 0.0, 19.5], [0.0, 0.0, 21.09], [-6.72, 6.72, 21.09], [-4.48, 0.0, 21.09], [-2.24, 6.72, 21.09], [-4.48, 2.24, 22.67], [-4.48, 6.72, 22.67], [-6.71, 2.22, 24.27], [-4.47, 8.96, 24.24], [-6.71, 6.7, 24.28], [-4.48, 4.48, 24.26], [-6.7, 8.96, 25.8], [-2.23, 0.03, 25.8], [-4.5, 4.23, 27.46], [-6.96, 6.66, 27.5], [-4.43, 0.22, 27.39], [-2.03, 6.77, 27.5], [-4.5, 6.72, 28.2], [-2.54, 3.05, 42.52], [-8.81, 2.15, 42.79], [-8.81, 2.15, 39.7], [-2.54, 3.05, 39.68], [-2.54, 3.04, 36.73], [-8.81, 2.15, 36.73], [-8.82, 2.15, 33.93], [-7.92, 4.84, 33.83], [-2.48, 3.02, 30.82], [-8.81, 2.16, 31.21], [-7.92, 4.84, 42.52], [-5.23, 3.95, 42.79], [-5.23, 3.94, 39.7], [-7.92, 4.84, 39.68], [-7.92, 4.84, 36.73], [-5.23, 3.94, 36.73], [-5.22, 3.96, 33.79], [-4.34, 6.63, 33.87], [-7.9, 4.85, 30.97], [-5.19, 3.93, 30.79], [-0.75, 8.43, 42.52], [-7.02, 7.53, 42.79], [-7.02, 7.53, 39.7], [-0.75, 8.43, 39.68], [-0.75, 8.42, 36.73], [-7.02, 7.53, 36.73], [-7.03, 7.54, 33.88], [-6.13, 1.27, 33.78], [-0.78, 8.43, 30.98], [-7.05, 7.55, 31.05], [-6.12, 1.25, 42.52], [-3.43, 0.36, 42.79], [-3.44, 0.36, 39.7], [-6.13, 1.26, 39.68], [-6.13, 1.25, 36.73], [-3.44, 0.35, 36.73], [-3.45, 0.34, 33.81], [-2.55, 3.04, 33.79], [-6.21, 1.28, 30.78], [-3.49, 0.39, 30.86], [-4.33, 6.63, 42.52], [-1.64, 5.74, 42.79], [-1.64, 5.74, 39.7], [-4.33, 6.63, 39.68], [-4.33, 6.63, 36.73], [-1.64, 5.73, 36.73], [-1.64, 5.73, 33.86], [-0.76, 8.43, 33.84], [-4.34, 6.65, 30.96], [-1.64, 5.73, 31.01]], "largest_force_eV_per_A": 0.062}, "notes_on_the_results": {"known_limit": "Against measurements of liquid metals on crystals with a gap, this method's works of separation did worse than predicting no change. They are those of ideal, clean faces, and can be many times the measured ones, above all on diamond, SiC and nitrides. Our DFT code often warns that a k-mesh, which is shifted off Γ, lacks the crystal's symmetry. For 107 bulk crystals with that warning, the HSE06 gaps were within 0.1 eV of VASP's. Its effect on the slabs is untested. ", "warnings": ["ScPtSb's bare levels, and so the dipole, are those of its partly filled plane, and may be far from a real surface's. So may the line-up, where the crystals hardly bond."]}, "run_times": ["structure search with the learned potential PET-MAD and D3 (134 atoms): 123 s on 16 vCPUs (AMD EPYC).", "r²SCAN+rVV10 potentials and edges of a bulk crystal in our DFT code (3 atoms): 5 s on 16 vCPUs (AMD EPYC).", "HSE06 band edges of a bulk crystal in our DFT code (3 atoms): 10 s on 16 vCPUs (AMD EPYC).", "r²SCAN+rVV10 relaxation of a slab in our DFT code, 3 runs (50 to 134 atoms): 58 to 470 s each on 16 vCPUs (Intel Xeon).", "r²SCAN+rVV10 single point of a slab in our DFT code, 3 runs (50 to 134 atoms): 51 to 669 s each on 16 vCPUs (AMD EPYC, Intel Xeon)."]}